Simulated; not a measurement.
{"material": "amorphous As₃₃Ge₉Si₉S₃₉.₇Se₉.₃", "family": "chalcogenide glasses", "design": {"Ge": 9, "As": 33, "Sb": 0, "Si": 9, "Ga": 0, "chalcogens": {"S": 81, "Se": 19}}, "nominal_atomic_percent": {"As": 33, "Ge": 9, "Si": 9, "S": 39.69, "Se": 9.31}, "method": "One small cell of this glass, which a learned potential quenched from the melt. r²SCAN-D3 in the DFT code relaxed the atoms without spin, in a cell whose volume the potential had set, and HSE06 was run on the result. A gap lies between a cell's highest filled and lowest empty levels at Γ. The gap without tail states leaves about four orbitals per hundred atoms out of each band. The formation energy is from the elements' crystals, with no correction. The quench is many orders of magnitude faster than any real melt's, and the glass has no hydrogen or pores, so a deposited film may be denser or lighter. This composition may crystallise or unmix when it is really melted. In tests r²SCAN-D3 lowered the potential's resting cells by 20 to 75 meV/atom, so the potential's structures are approximate.", "check_against_measurements": "None of these values has been checked against measurements.", "atoms_in_the_cell": {"As": 26, "Ge": 7, "S": 32, "Se": 8, "Si": 7}, "shows_crystalline_order": false, "formation_energy_ev_per_atom": -0.191, "r2scan_gap_ev": 1.007, "r2scan_gap_without_tail_states_ev": 1.924, "hse06_gap_ev": 1.487, "hse06_gap_without_tail_states_ev": 2.44, "relaxation": {"converged": true, "steps": 49, "energy_change_ev": -2.752, "largest_force_left_ev_per_angstrom": 0.027}, "structure_from_the_learned_potential": {"cubic_cell_side_angstrom": 13.249, "positions_angstrom": {"As": [[3.756, 4.404, 11.545], [6.694, 2.309, 9.837], [1.27, 7.366, 0.771], [12.263, 8.117, 1.442], [9.787, 0.154, 2.07], [7.324, 3.471, 11.941], [2.475, 1.479, 12.599], [6.527, 6.558, 4.361], [8.847, 1.507, 8.819], [2.856, 0.796, 10.209], [11.937, 9.127, 12.405], [8.99, 0.121, 11.962], [4.948, 2.439, 12.567], [9.656, 11.786, 7.069], [10.232, 8.68, 6.025], [1.283, 7.406, 10.686], [6.596, 4.565, 8.649], [3.539, 5.023, 3.354], [7.117, 11.994, 12.977], [2.302, 8.852, 2.385], [8.847, 4.712, 7.362], [5.421, 4.328, 4.818], [5.315, 5.101, 1.581], [7.853, 2.489, 6.767], [3.15, 7.342, 4.201], [1.179, 9.233, 12.344]], "Ge": [[1.827, 8.362, 8.396], [4.551, 4.353, 7.128], [5.079, 7.486, 8.0], [9.285, 6.763, 2.08], [1.882, 12.564, 3.913], [0.176, 7.77, 6.466], [4.169, 9.79, 1.113]], "S": [[6.026, 9.431, 2.287], [3.112, 2.593, 7.314], [6.118, 6.531, 9.762], [7.991, 9.984, 12.468], [10.333, 4.233, 9.035], [1.785, 3.586, 12.266], [4.11, 5.98, 13.135], [10.687, 11.706, 3.341], [3.31, 6.182, 7.518], [6.445, 12.931, 3.172], [4.888, 2.87, 1.489], [4.367, 9.262, 12.174], [7.745, 6.831, 0.434], [5.573, 0.249, 6.228], [12.267, 9.495, 5.535], [3.225, 1.073, 3.649], [0.689, 12.13, 2.092], [9.274, 8.984, 2.417], [2.441, 11.842, 10.67], [11.261, 6.096, 1.287], [0.635, 4.731, 9.135], [3.76, 11.977, 0.714], [8.166, 12.59, 8.589], [8.073, 11.099, 5.587], [10.606, 12.635, 0.092], [0.796, 1.195, 9.355], [5.837, 12.261, 11.085], [8.901, 1.249, 5.148], [8.496, 1.984, 13.174], [11.578, 6.525, 7.057], [9.911, 9.697, 7.984], [12.81, 3.052, 6.661]], "Se": [[8.702, 5.549, 4.016], [11.595, 1.677, 2.595], [6.776, 7.871, 6.366], [3.524, 11.003, 4.539], [12.12, 7.309, 10.864], [0.155, 13.072, 5.389], [3.924, 9.501, 8.408], [0.93, 6.487, 4.568]], "Si": [[1.144, 2.918, 8.123], [4.096, 11.388, 11.927], [12.393, 12.942, 3.345], [4.684, 12.974, 4.36], [7.673, 8.885, 1.01], [12.136, 4.625, 7.923], [7.338, 13.021, 5.097]]}}, "structure_relaxed_by_dft": {"cubic_cell_side_angstrom": 13.249, "positions_angstrom": {"As": [[4.002, 3.725, 11.759], [6.618, 2.769, 9.864], [1.074, 7.503, 0.781], [11.999, 8.256, 1.083], [9.663, 0.263, 1.819], [7.525, 3.407, 12.046], [0.844, 2.152, 11.112], [6.234, 6.615, 4.445], [8.585, 1.497, 8.871], [2.777, 1.001, 9.968], [11.714, 8.118, 11.854], [9.121, 13.07, 11.623], [5.566, 2.216, 12.992], [9.869, 11.434, 6.992], [10.954, 9.321, 6.176], [1.7, 7.012, 11.021], [6.897, 4.851, 8.567], [3.277, 5.121, 3.151], [7.053, 12.148, 12.775], [2.013, 9.061, 2.443], [9.148, 4.733, 7.541], [5.108, 4.437, 4.691], [5.27, 5.303, 1.672], [7.882, 2.67, 6.802], [2.997, 7.436, 4.061], [0.801, 9.06, 12.042]], "Ge": [[2.229, 7.516, 8.581], [4.193, 3.712, 6.939], [5.425, 7.414, 8.295], [9.129, 6.96, 2.229], [1.868, 12.871, 3.841], [0.552, 7.571, 6.77], [3.902, 9.839, 1.075]], "S": [[5.792, 9.336, 2.14], [2.051, 3.673, 6.026], [6.816, 6.663, 9.918], [7.734, 10.011, 12.348], [10.358, 4.252, 9.476], [1.946, 3.116, 12.728], [4.447, 5.614, 12.821], [10.622, 12.044, 3.303], [3.797, 5.848, 8.244], [6.523, 12.951, 3.303], [5.544, 3.045, 1.781], [3.954, 9.44, 12.1], [7.9, 6.956, 0.335], [5.575, 0.361, 6.32], [13.094, 9.675, 6.896], [3.323, 1.291, 3.619], [0.673, 12.571, 1.99], [8.964, 9.165, 2.52], [2.167, 12.242, 10.866], [11.208, 6.285, 1.86], [0.864, 3.892, 9.324], [3.811, 12.086, 0.798], [7.797, 12.783, 8.558], [8.092, 11.098, 5.587], [10.452, 12.324, 0.048], [1.611, 0.685, 8.031], [5.625, 12.367, 11.001], [8.984, 1.262, 5.398], [9.175, 1.953, 12.509], [12.054, 6.475, 7.747], [9.794, 9.502, 8.104], [12.178, 2.877, 6.913]], "Se": [[8.417, 5.616, 4.022], [11.397, 1.912, 2.256], [6.988, 7.587, 6.529], [3.416, 11.264, 4.585], [12.789, 6.01, 11.365], [0.041, 0.108, 5.244], [3.911, 9.234, 8.56], [0.698, 6.816, 4.53]], "Si": [[0.975, 2.646, 7.461], [3.91, 11.6, 11.98], [12.296, 0.057, 3.189], [4.735, 13.161, 4.415], [7.52, 8.972, 0.935], [12.136, 4.45, 8.364], [7.399, 13.065, 5.294]]}}, "run_times": ["a learned potential's quench at 0.5 K/ps in LAMMPS, 4 melts to a run, 4 runs (399 to 401 atoms): 6,368 to 6,732 s each on 4 vCPUs (AMD EPYC).", "a learned potential's quench of 6 small cells in LAMMPS (78 atoms): 198 s on 4 vCPUs (AMD EPYC).", "r²SCAN-D3 relaxation, 6 runs (78 to 80 atoms): 105 to 546 s each on 16 vCPUs (AMD EPYC).", "r²SCAN-D3 single point, 6 runs (78 to 80 atoms): 7 to 18 s each on 16 vCPUs (AMD EPYC, Intel Xeon).", "HSE06 single point, 6 runs (78 to 80 atoms): 19 to 57 s each on 16 vCPUs (AMD EPYC, Intel Xeon)."]}